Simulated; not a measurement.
{"series": "Clusters of 2 atoms on TiN(111), with a full layer of O in the places of the next N, and H on one O in three", "what_changes": "the metal", "about": "These values are gathered from the members' own records, and the series may have further members that aren't given here. A pair of members is compared in the methods that have both. The methods disagree on it if two put it in opposite orders, each by more than any stated margin, and it's otherwise too close to tell if one is within that margin. Signs are counted likewise. A percentage is null where the mean size is within the margin. Agreement between methods doesn't show that they're right.", "quantities": [{"quantity": "heaped less flat, for the whole cluster (positive if flat is lower), in eV", "methods_and_checks": ["Slab DFT in our DFT code, on the lowest flat and heaped clusters that a search with learned potentials and DFT found. Each semilocal method relaxed those, and any hybrid's or VASP's values are single points. A positive binding is a gain. One that breaks or much stretches a bond of the slab counts as reacted, and is used only where no other was found, or where most clusters react. A cluster is heaped if an atom sits on top of others, or stands over 1.2 Å above one and clearly further from the slab, so an upright one counts. Any other is called flat, and can be tilted, puckered or even three-dimensional. Either may be a saddle. This method missed our own marks against measurements. In r²SCAN+rVV10, dimers' binding on metals had a median error of 47% (0.09 eV; always guessing the measured median gives 34%), too strong in 6 of 14, with the right sign in 10 of 11 changes over 0.1 eV. Lone atoms' binding, nearly all on metals, had a median error of 26% (0.53 eV; always guessing the measured median gives 15%), too strong in 21 of 26, with the right sign in 48 of 62 changes over 0.1 eV. Whether the flat cluster of six is the lower gave the observed wetting in 50 of 59 pairs, and wrongly said 'wets' in 9 and 'does not wet' in 0, while guessing that metals alone are wetted gets 50. No nitride, silica or passivated face was among these. The search can miss a form's lowest cluster, and the slab, its mesh or a sheet's cell can be too small. A search of twice the effort from another seed, on 25 random pairs whose surface mostly stays intact, ended over 0.1 eV lower for 8 of 129 structures and as much higher for 1 (by at most 1.2 eV, or 11% of that one's binding against free atoms). It found 6 forms that the first hadn't, and missed 3. With a denser mesh (and a metal one layer thicker) or a wider sheet, the binding per atom of 12 clusters of four against free atoms moved by at most 0.09 eV (2%). Heaped less flat moved by at most 0.11 eV (10% of its mean size), but for one case whose new search missed the lowest heap, by 2.0 eV."], "members": [{"member": "Co", "note": "A reacted structure lies 1.9 eV lower in r²SCAN+rVV10. Its own record lists doubts.", "r²SCAN+rVV10": 0.15, "RPBE": -0.01}, {"member": "Cu", "note": "In RPBE its lone adatom is another, from a wider search. Its own record lists doubts.", "r²SCAN+rVV10": -0.09, "RPBE": -0.43, "PBEsol": -0.17}, {"member": "Ir", "note": "A reacted structure lies 3.1 eV lower in r²SCAN+rVV10. Its own record lists doubts.", "r²SCAN+rVV10": 0.06, "PBEsol": 0.3}, {"member": "Mo", "note": "Its own record lists doubts.", "r²SCAN+rVV10": 0.5, "RPBE": 0.22, "PBEsol": 0.43}, {"member": "Rh", "note": "A reacted structure lies 2.6 eV lower in r²SCAN+rVV10. Its own record lists doubts.", "r²SCAN+rVV10": 0.3, "RPBE": 0.07, "PBEsol": 0.47}, {"member": "Ru", "note": "A reacted structure lies 2.1 eV lower in r²SCAN+rVV10. Its own record lists doubts.", "r²SCAN+rVV10": 0.29, "RPBE": 0.04, "PBEsol": -0.12}, {"member": "W", "note": "A reacted structure lies 3.3 eV lower in r²SCAN+rVV10. Its own record lists doubts.", "r²SCAN+rVV10": 0.49, "RPBE": 0.16, "PBEsol": 0.16}], "agreement": {"margin": 0.05, "RPBE against r²SCAN+rVV10": {"on_each_member's_sign": {"agree": 4, "disagree": 0, "too_close_to_tell": 2}, "on_each_pair's_order": {"agree": 12, "disagree": 0, "too_close_to_tell": 3}, "mean_difference": -0.265, "mean_absolute_difference_as_percent_of_the_mean_size": 87.4, "mean_absolute_difference_in_changes_between_members_as_percent_of_their_mean_size": 30.9}, "PBEsol against r²SCAN+rVV10": {"on_each_member's_sign": {"agree": 5, "disagree": 1}, "on_each_pair's_order": {"agree": 8, "disagree": 3, "too_close_to_tell": 4}, "mean_difference": -0.08, "mean_absolute_difference_as_percent_of_the_mean_size": 75.1, "mean_absolute_difference_in_changes_between_members_as_percent_of_their_mean_size": 112.0}}}, {"quantity": "binding per atom, against lone adatoms, in eV", "methods_and_checks": ["Slab DFT in our DFT code, on the lowest flat and heaped clusters that a search with learned potentials and DFT found. Each semilocal method relaxed those, and any hybrid's or VASP's values are single points. A positive binding is a gain. One that breaks or much stretches a bond of the slab counts as reacted, and is used only where no other was found, or where most clusters react. A cluster is heaped if an atom sits on top of others, or stands over 1.2 Å above one and clearly further from the slab, so an upright one counts. Any other is called flat, and can be tilted, puckered or even three-dimensional. Either may be a saddle. This method missed our own marks against measurements. In r²SCAN+rVV10, dimers' binding on metals had a median error of 47% (0.09 eV; always guessing the measured median gives 34%), too strong in 6 of 14, with the right sign in 10 of 11 changes over 0.1 eV. Lone atoms' binding, nearly all on metals, had a median error of 26% (0.53 eV; always guessing the measured median gives 15%), too strong in 21 of 26, with the right sign in 48 of 62 changes over 0.1 eV. Whether the flat cluster of six is the lower gave the observed wetting in 50 of 59 pairs, and wrongly said 'wets' in 9 and 'does not wet' in 0, while guessing that metals alone are wetted gets 50. No nitride, silica or passivated face was among these. The search can miss a form's lowest cluster, and the slab, its mesh or a sheet's cell can be too small. A search of twice the effort from another seed, on 25 random pairs whose surface mostly stays intact, ended over 0.1 eV lower for 8 of 129 structures and as much higher for 1 (by at most 1.2 eV, or 11% of that one's binding against free atoms). It found 6 forms that the first hadn't, and missed 3. With a denser mesh (and a metal one layer thicker) or a wider sheet, the binding per atom of 12 clusters of four against free atoms moved by at most 0.09 eV (2%). Heaped less flat moved by at most 0.11 eV (10% of its mean size), but for one case whose new search missed the lowest heap, by 2.0 eV."], "members": [{"member": "Co", "note": "A reacted structure lies 1.9 eV lower in r²SCAN+rVV10. Its own record lists doubts.", "r²SCAN+rVV10": 0.38, "RPBE": 0.62}, {"member": "Cu", "note": "In RPBE its lone adatom is another, from a wider search. Its own record lists doubts.", "r²SCAN+rVV10": 0.72, "RPBE": 0.89, "PBEsol": 0.69}, {"member": "Ir", "note": "A reacted structure lies 3.1 eV lower in r²SCAN+rVV10. Its own record lists doubts.", "r²SCAN+rVV10": 1.66}, {"member": "Mo", "note": "Its own record lists doubts.", "r²SCAN+rVV10": 1.06, "RPBE": 1.05, "PBEsol": 0.68}, {"member": "Rh", "note": "A reacted structure lies 2.6 eV lower in r²SCAN+rVV10. Its own record lists doubts.", "r²SCAN+rVV10": 0.43, "RPBE": 0.61, "PBEsol": 0.39}, {"member": "Ru", "note": "A reacted structure lies 2.1 eV lower in r²SCAN+rVV10. Its own record lists doubts.", "r²SCAN+rVV10": 0.78, "RPBE": 1.02, "PBEsol": 0.48}, {"member": "W", "note": "A reacted structure lies 3.3 eV lower in r²SCAN+rVV10. Its own record lists doubts.", "r²SCAN+rVV10": 0.76, "PBEsol": 0.31}], "agreement": {"margin": 0.04, "RPBE against r²SCAN+rVV10": {"on_each_member's_sign": {"agree": 5, "disagree": 0}, "on_each_pair's_order": {"agree": 8, "disagree": 0, "too_close_to_tell": 2}, "mean_difference": 0.164, "mean_absolute_difference_as_percent_of_the_mean_size": 24.9, "mean_absolute_difference_in_changes_between_members_as_percent_of_their_mean_size": 33.3}, "PBEsol against r²SCAN+rVV10": {"on_each_member's_sign": {"agree": 5, "disagree": 0}, "on_each_pair's_order": {"agree": 5, "disagree": 2, "too_close_to_tell": 3}, "mean_difference": -0.24, "mean_absolute_difference_as_percent_of_the_mean_size": 32.0, "mean_absolute_difference_in_changes_between_members_as_percent_of_their_mean_size": 89.4}}}, {"quantity": "energy per atom over the bulk metal, in eV", "methods_and_checks": ["Slab DFT in our DFT code, on the lowest flat and heaped clusters that a search with learned potentials and DFT found. Each semilocal method relaxed those, and any hybrid's or VASP's values are single points. A positive binding is a gain. One that breaks or much stretches a bond of the slab counts as reacted, and is used only where no other was found, or where most clusters react. A cluster is heaped if an atom sits on top of others, or stands over 1.2 Å above one and clearly further from the slab, so an upright one counts. Any other is called flat, and can be tilted, puckered or even three-dimensional. Either may be a saddle. This method missed our own marks against measurements. In r²SCAN+rVV10, dimers' binding on metals had a median error of 47% (0.09 eV; always guessing the measured median gives 34%), too strong in 6 of 14, with the right sign in 10 of 11 changes over 0.1 eV. Lone atoms' binding, nearly all on metals, had a median error of 26% (0.53 eV; always guessing the measured median gives 15%), too strong in 21 of 26, with the right sign in 48 of 62 changes over 0.1 eV. Whether the flat cluster of six is the lower gave the observed wetting in 50 of 59 pairs, and wrongly said 'wets' in 9 and 'does not wet' in 0, while guessing that metals alone are wetted gets 50. No nitride, silica or passivated face was among these. The search can miss a form's lowest cluster, and the slab, its mesh or a sheet's cell can be too small. A search of twice the effort from another seed, on 25 random pairs whose surface mostly stays intact, ended over 0.1 eV lower for 8 of 129 structures and as much higher for 1 (by at most 1.2 eV, or 11% of that one's binding against free atoms). It found 6 forms that the first hadn't, and missed 3. With a denser mesh (and a metal one layer thicker) or a wider sheet, the binding per atom of 12 clusters of four against free atoms moved by at most 0.09 eV (2%). Heaped less flat moved by at most 0.11 eV (10% of its mean size), but for one case whose new search missed the lowest heap, by 2.0 eV."], "members": [{"member": "Co", "note": "A reacted structure lies 1.9 eV lower in r²SCAN+rVV10. Its own record lists doubts.", "r²SCAN+rVV10": 2.73, "RPBE": 2.67}, {"member": "Cu", "note": "In RPBE its lone adatom is another, from a wider search. Its own record lists doubts.", "r²SCAN+rVV10": 2.2, "RPBE": 1.66, "PBEsol": 2.14}, {"member": "Ir", "note": "A reacted structure lies 3.1 eV lower in r²SCAN+rVV10. Its own record lists doubts.", "r²SCAN+rVV10": 4.55, "PBEsol": 4.67}, {"member": "Mo", "note": "Its own record lists doubts.", "r²SCAN+rVV10": 3.67, "RPBE": 3.45, "PBEsol": 3.88}, {"member": "Rh", "note": "A reacted structure lies 2.6 eV lower in r²SCAN+rVV10. Its own record lists doubts.", "r²SCAN+rVV10": 3.6, "RPBE": 3.27, "PBEsol": 3.78}, {"member": "Ru", "note": "A reacted structure lies 2.1 eV lower in r²SCAN+rVV10. Its own record lists doubts.", "r²SCAN+rVV10": 4.18, "RPBE": 3.93, "PBEsol": 4.5}, {"member": "W", "note": "A reacted structure lies 3.3 eV lower in r²SCAN+rVV10. Its own record lists doubts.", "r²SCAN+rVV10": 5.08, "RPBE": 4.76, "PBEsol": 5.17}], "agreement": {"margin": 0.04, "RPBE against r²SCAN+rVV10": {"on_each_member's_sign": {"agree": 6, "disagree": 0}, "on_each_pair's_order": {"agree": 15, "disagree": 0}, "mean_difference": -0.287, "mean_absolute_difference_as_percent_of_the_mean_size": 8.0, "mean_absolute_difference_in_changes_between_members_as_percent_of_their_mean_size": 14.9}, "PBEsol against r²SCAN+rVV10": {"on_each_member's_sign": {"agree": 6, "disagree": 0}, "on_each_pair's_order": {"agree": 15, "disagree": 0}, "mean_difference": 0.143, "mean_absolute_difference_as_percent_of_the_mean_size": 4.2, "mean_absolute_difference_in_changes_between_members_as_percent_of_their_mean_size": 13.1}}}]}